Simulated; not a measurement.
{"series": "Wet etching by H₂O₂ with HCl, as an oxidant, with 3 further water molecules: Ge–SiH₃, with H or OH on the centre", "what_changes": "the number of OH groups on the centre", "about": "These values are gathered from the members' own records, and the series may have further members that aren't given here. A pair of members is compared in the methods that have both. The methods disagree on it if two put it in opposite orders, each by more than any stated margin, and it's otherwise too close to tell if one is within that margin. Signs are counted likewise. A percentage is null where the mean size is within the margin. Agreement between methods doesn't show that they're right.", "quantities": [{"quantity": "the free-energy barrier at 25 °C, in kJ/mol, as the largest rise from the separate reactants, their complex or an intermediate", "methods_and_checks": ["Each cluster is a free molecule, whose name gives the bond that breaks after a dash, or as atoms 1 and 2 of its SMILES, and one step's rate isn't a film's etch rate. The functionals' values are def2-TZVPD single points by PySCF 2.15.1, in SMD water unless another continuum is named, on B3LYP-D4's structures, which a learned potential proposed, and with B3LYP-D4's vibrations. Any CCSD(T) is Psi4 1.11's DLPNO, with MP2's correction to the basis limit and ωB97M-V's solvation. The separate reactants are the cluster alone, and the etchant with its waters, each at 1 mol/L but for water, which is pure. Every method's barrier is along the path whose top is the lowest found by ωB97M-V, though it may start from a minimum beside that path, and every method's highest free energy is on that same path, which needn't be the lowest by the other methods. These calculations missed their check against measurements. ωB97M-V's barriers are 13 kJ/mol (17%) off on average for molecules in water, and order 49 of 53 clearly different pairs rightly, but its differences are about as far off as the measured ones are large. Against films' etch rates it's 27 kJ/mol (30%) off for Si, Ge and their compounds, and 44 (54%) too low for metals' oxides. It orders only 24 of 35 clear pairs of films rightly, and wrongly makes nitride faster than silica in dilute HF, and Ge slower than Si in H₂O₂.", "In our oxidations by peroxides, ωB97M-V is on average 14 kJ/mol (about 12% of the barrier) above CCSD(T) at 100 highest saddles whose O–O is over 1.7 Å, by up to 49, but on average level with it at 292 shorter ones. So a barrier with a long O–O is probably too high, and its choice between two mechanisms with unlike O–O lengths is unreliable.", "The products' complex is the lowest oxidised form that was found, which may lie further steps beyond the last saddle.", "The etchant's parts start together, and the cost of bringing them together from a dilute bath is left out."], "members": [{"member": "GeH₃–SiH₃", "note": "Oxidation in one step. Its zero leaves out the coming together of Cl⁻, H₃O⁺ and H₂O₂ from a dilute bath, whose free energy is +42 kJ/mol by ωB97M-V at 1 mol/L, from three waters round each. Its record lists a doubt.", "ωB97M-V": 136.9, "PBE0-D3(BJ)": 130.2, "LC-ωPBE-D3(BJ)": 152.9, "ωB97M-V in C-PCM": 143.3}, {"member": "GeH₂(OH)–SiH₃", "note": "Oxidation in several steps. Its zero leaves out the coming together of Cl⁻, H₃O⁺ and H₂O₂ from a dilute bath, whose free energy is +42 kJ/mol by ωB97M-V at 1 mol/L, from three waters round each.", "ωB97M-V": 87.2, "PBE0-D3(BJ)": 87.5, "r²SCAN-D4": 74.3, "LC-ωPBE-D3(BJ)": 123.2, "ωB97M-V in C-PCM": 81.4}, {"member": "GeH(OH)₂–SiH₃", "note": "Oxidation in several steps. Its zero leaves out the coming together of Cl⁻, H₃O⁺ and H₂O₂ from a dilute bath, whose free energy is +42 kJ/mol by ωB97M-V at 1 mol/L, from three waters round each.", "ωB97M-V": 58.9, "PBE0-D3(BJ)": 68.3, "r²SCAN-D4": 63.6, "LC-ωPBE-D3(BJ)": 97.5, "ωB97M-V in C-PCM": 56.0}, {"member": "Ge(OH)₃–SiH₃", "note": "Oxidation in several steps. Its zero leaves out the coming together of Cl⁻, H₃O⁺ and H₂O₂ from a dilute bath, whose free energy is +42 kJ/mol by ωB97M-V at 1 mol/L, from three waters round each.", "ωB97M-V": 93.4, "PBE0-D3(BJ)": 74.5, "r²SCAN-D4": 60.7, "LC-ωPBE-D3(BJ)": 109.8, "ωB97M-V in C-PCM": 91.5}]}, {"quantity": "the path's highest free energy above the separate reactants at 25 °C, in kJ/mol", "methods_and_checks": ["Each cluster is a free molecule, whose name gives the bond that breaks after a dash, or as atoms 1 and 2 of its SMILES, and one step's rate isn't a film's etch rate. The functionals' values are def2-TZVPD single points by PySCF 2.15.1, in SMD water unless another continuum is named, on B3LYP-D4's structures, which a learned potential proposed, and with B3LYP-D4's vibrations. Any CCSD(T) is Psi4 1.11's DLPNO, with MP2's correction to the basis limit and ωB97M-V's solvation. The separate reactants are the cluster alone, and the etchant with its waters, each at 1 mol/L but for water, which is pure. Every method's barrier is along the path whose top is the lowest found by ωB97M-V, though it may start from a minimum beside that path, and every method's highest free energy is on that same path, which needn't be the lowest by the other methods. These calculations missed their check against measurements. ωB97M-V's barriers are 13 kJ/mol (17%) off on average for molecules in water, and order 49 of 53 clearly different pairs rightly, but its differences are about as far off as the measured ones are large. Against films' etch rates it's 27 kJ/mol (30%) off for Si, Ge and their compounds, and 44 (54%) too low for metals' oxides. It orders only 24 of 35 clear pairs of films rightly, and wrongly makes nitride faster than silica in dilute HF, and Ge slower than Si in H₂O₂.", "In our oxidations by peroxides, ωB97M-V is on average 14 kJ/mol (about 12% of the barrier) above CCSD(T) at 100 highest saddles whose O–O is over 1.7 Å, by up to 49, but on average level with it at 292 shorter ones. So a barrier with a long O–O is probably too high, and its choice between two mechanisms with unlike O–O lengths is unreliable.", "The products' complex is the lowest oxidised form that was found, which may lie further steps beyond the last saddle.", "The etchant's parts start together, and the cost of bringing them together from a dilute bath is left out."], "members": [{"member": "GeH₃–SiH₃", "ωB97M-V": 136.9, "PBE0-D3(BJ)": 130.2, "LC-ωPBE-D3(BJ)": 152.9, "ωB97M-V in C-PCM": 143.3}, {"member": "GeH₂(OH)–SiH₃", "ωB97M-V": 87.2, "PBE0-D3(BJ)": 87.5, "r²SCAN-D4": 74.3, "LC-ωPBE-D3(BJ)": 123.2, "ωB97M-V in C-PCM": 81.4}, {"member": "GeH(OH)₂–SiH₃", "ωB97M-V": 51.1, "PBE0-D3(BJ)": 68.3, "r²SCAN-D4": 63.6, "LC-ωPBE-D3(BJ)": 97.5, "ωB97M-V in C-PCM": 45.6}, {"member": "Ge(OH)₃–SiH₃", "ωB97M-V": 36.7, "PBE0-D3(BJ)": 36.4, "r²SCAN-D4": 31.6, "LC-ωPBE-D3(BJ)": 87.8, "ωB97M-V in C-PCM": 27.2}]}]}